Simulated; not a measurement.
{"series": "Thermal ALD on Mo₃Si(110) with Si3H8", "what_changes": "the metal's precursor", "about": "These values are gathered from the members' own records, and the series may have further members that aren't given here. A pair of members is compared in the methods that have both. The methods disagree on it if two put it in opposite orders, each by more than any stated margin, and it's otherwise too close to tell if one is within that margin. Signs are counted likewise. A percentage is null where the mean size is within the margin. Agreement between methods doesn't show that they're right.", "quantities": [{"quantity": "the lowest temperature at which the precursor by itself goes on depositing its metal, or a carbide, nitride, oxide or phosphide of it, in K", "methods_and_checks": ["Our own mean-field simulations of thermal ALD on one face of the film, every 25 °C from 50 to 650 °C, with rate constants from plane-wave DFT: rev-vdW-DF2's structures and vibrations, and each functional's single points. Doses are 10 Pa of the precursor for 2 s and 100 Pa of each co-reactant for 10 s. optB88-vdW is close kin to rev-vdW-DF2, and RPBE has no dispersion, which can give a molecule a false barrier to landing. The model has only the film's own surface and buries free carbon only where a quantity says so, so it can miss the decomposition that ends a real window. It assumes that by-products never return, so that an uphill cycle can run, that a dose of Si or B limits itself, and that just one layer of a compound film can react in a cycle, and mixes freely. It also assumes that H and a co-reactant's own species don't crowd the precursor's, though in DFT's layers they do. Many windows rest on that, so a note gives rev-vdW-DF2's value with shared crowding where it differs. Each cycle has its own list of steps, whose choice can change a carbon-bearing precursor's growth hundreds of times, and decide whether there is any. A full layer can jam, since a step's products need their whole size in it, which can give a false lack of growth. Growth can be very sensitive to those sizes: making one residue 7% smaller cut one cycle's a hundredfold, and giving fragments that differ only in H their own sizes, in place of one, moved some onsets by over 200 K, in several functionals alike. Growth counts as the film's where it's near its composition, the precursor doesn't go on depositing with its residues, and no one foreign solid stays favoured, with over one atom a nm² of its foreign elements on the face, through all the doses (in unlimited growth, the precursor's) of the last cycle, or of most of the last ones where they swing. One usually is after some dose, so a real film may be impure. Growth doesn't count as self-limited where a longer dose of the precursor, or of a co-reactant with Al or Zn, was found to raise the deposit steeply, to several layers. All four functionals put every checked deposition from a halide, a carbonyl or RuO4 too far uphill, by about half of its enthalpy's mean size, so a lack of growth, or etching, may be false even where they agree. This model missed our pass mark against published processes (70% of each outcome right, and temperatures within 50 K, better than guessing their median and 75% in order). So did an earlier version, whose cases guided its changes. It ran at its own doses, on flat faces, and is fitted to no case, but wasn't built blind to any. Growth counted, self-limited or not, at any temperature that the paper tried, unless one foreign solid stayed favoured. The figures are rev-vdW-DF2's. Its new cases are too few for a pass. Of 6 processes that grew the metal, it grew it in 3, but all of those are just old cases with one more dose. In 6 that grew an oxide or a nitride, it grew no metal, but nothing else either. For 7 precursors, its temperatures of decomposition were a mean 219 K from the published ones (42% of the absolute temperature; +162 K with its sign), or 120 K (23%; +40 K) if their carbon can become graphite, against 85 K for guessing their median. Many of the published ones are only upper bounds, and one is disputed. On the old cases, which are no test of the changes, it grew the metal in 19 of the 24 that did (RPBE in 4, and rev-vdW-DF2 in 2 if every adsorbate crowds every other), and wrongly in 3 of the 11 that didn't. It was off by 78 K (16%; +58 K) in 18 lowest reported temperatures of growth, against 47 K for guessing, and by 267 K (50%; +255 K) in 8 of decomposition, or 126 K (24%; +37 K) with graphite, against 86 K. Temperatures outside 50 to 650 °C count as those ends, and without graphite 9 of the 15 precursors didn't decompose below 650 °C. Most of the processes that grew the metal burn the ligands of Ru, Rh or Ir, and none confirms the model's growth from a chloride, or of a silicide or an aluminide. The model also missed our pass mark on published processes for Co, Cu, Ni, Pt, W and four nitrides, with no silicide or aluminide among them. They were listed beforehand, but the model was then changed after runs on closely related cycles, and a few weren't calculated. In rev-vdW-DF2 it grew the metal in 13 of 15 that did (7 if every adsorbate crowds every other, and 4 in RPBE), though two of those were only a Cu precursor's own decomposition. The count stayed at 13 until more of nitrogen's steps were added, which made it 14, but that came after these results had been seen, so the gain is no test. It grew the metal in just 2 of 12 more that had been set aside as poorer tests. It grew a conducting nitride in 2 of 10 that did, and only from 450 °C. Of 28 that gave an oxide, another nitride or nothing, it wrongly grew the conductor in 11 (4 with that crowding), and nothing in 14. With O₂ or O₃ as the only co-reactant, all 12 processes of Co, Cu, Ni and W really gave oxides, but it gave the metal in 7. It was off by a mean 122 K (23% of the absolute temperature; +89 K with its sign) in 11 lowest reported temperatures of growth, most of all on the nitrides, against 79 K for guessing their median. In 11 temperatures of decomposition, many only bounds and none on Cu or Ni, it was off by 264 K (51%; +264 K), or 135 K (26%; +84 K) with graphite, against 66 K. Those figures count as 650 °C the 2 that didn't grow below that, and the 7 that didn't decompose (1 with graphite)."], "members": [{"member": "Mo((CH3)3CN)2(N(CH3)2)2", "note": "No temperature can be given in RPBE. With shared crowding, 523 K. Any metal from the precursor by itself grows at this compound face's rates, though it would soon cover the face, so such growth may be false. The precursor's carbon has no sink in the model's main runs, so any that stays shuts the face, and limits the growth by assumption. A lack of deposition by the precursor alone, or a window's upper end, is therefore no sign that it's stable. In the other limit, if its carbon can also become graphite with no barrier, which may be too easy, the precursor alone first goes on depositing at 250 °C in rev-vdW-DF2. Only bare C atoms and chains become graphite, so any other fragments can jam the face, and delay that by over 100 K. Near or below the simulated amounts of N*, DFT's layers rebuild the face or react, so their saturation is unsure, and a real face may go on reacting.", "rev-vdW-DF2": 548.0, "r²SCAN+rVV10": 623.0, "optB88-vdW": 573.0}, {"member": "Mo(C6H6)2", "note": "No temperature can be given in rev-vdW-DF2, r²SCAN+rVV10, optB88-vdW and RPBE. The precursor's carbon has no sink in the model's main runs, so any that stays shuts the face, and limits the growth by assumption. A lack of deposition by the precursor alone, or a window's upper end, is therefore no sign that it's stable. In the other limit, if its carbon can also become graphite with no barrier, which may be too easy, the precursor alone first goes on depositing at 300 °C in rev-vdW-DF2. Only bare C atoms and chains become graphite, so any other fragments can jam the face, and delay that by over 100 K."}, {"member": "Mo(CO)6", "note": "No temperature can be given in rev-vdW-DF2, r²SCAN+rVV10 and RPBE. Any metal from the precursor by itself grows at this compound face's rates, though it would soon cover the face, so such growth may be false. The precursor's carbon has no sink in the model's main runs, so any that stays shuts the face, and limits the growth by assumption. A lack of deposition by the precursor alone, or a window's upper end, is therefore no sign that it's stable. In the other limit, if its carbon can also become graphite with no barrier, which may be too easy, the precursor alone still stops up to 650 °C in rev-vdW-DF2. Other residues, or fragments that don't reach bare C, can still shut the face, so that is no sign of stability either.", "optB88-vdW": 873.0}, {"member": "Mo(N(CH3)2)4", "note": "No temperature can be given in RPBE. Any metal from the precursor by itself grows at this compound face's rates, though it would soon cover the face, so such growth may be false. The precursor's carbon has no sink in the model's main runs, so any that stays shuts the face, and limits the growth by assumption. A lack of deposition by the precursor alone, or a window's upper end, is therefore no sign that it's stable. In the other limit, if its carbon can also become graphite with no barrier, which may be too easy, the precursor alone first goes on depositing at 100 °C in rev-vdW-DF2. Only bare C atoms and chains become graphite, so any other fragments can jam the face, and delay that by over 100 K.", "rev-vdW-DF2": 398.0, "r²SCAN+rVV10": 473.0, "optB88-vdW": 448.0}, {"member": "Mo(PF3)6", "note": "None up to 923 K in rev-vdW-DF2, r²SCAN+rVV10, optB88-vdW and RPBE."}, {"member": "MoBr4", "note": "None up to 923 K in r²SCAN+rVV10 and RPBE. Any metal from the precursor by itself grows at this compound face's rates, though it would soon cover the face, so such growth may be false. MoBr3 leaves as fast as its vapour pressure in the model allows at 400 °C in r²SCAN+rVV10. That rate is an upper bound, and the pressure can be several powers of ten off, so any etching, onset or end of growth there is unsure.", "rev-vdW-DF2": 648.0, "optB88-vdW": 698.0}, {"member": "MoCl4", "note": "None up to 923 K in rev-vdW-DF2, r²SCAN+rVV10, optB88-vdW and RPBE."}, {"member": "MoCl5", "note": "None up to 923 K in rev-vdW-DF2, r²SCAN+rVV10, optB88-vdW and RPBE."}, {"member": "MoF5", "note": "None up to 923 K in rev-vdW-DF2, r²SCAN+rVV10, optB88-vdW and RPBE. MoF4 leaves as fast as its vapour pressure in the model allows at 100 °C in rev-vdW-DF2; 150 °C in optB88-vdW. That rate is an upper bound, and the pressure can be several powers of ten off, so any etching, onset or end of growth there is unsure. Near or below the simulated amounts of F*, DFT's layers rebuild the face or react, so their saturation is unsure, and a real face may go on reacting."}, {"member": "MoF6", "note": "None up to 923 K in rev-vdW-DF2, r²SCAN+rVV10, optB88-vdW and RPBE. Near or below the simulated amounts of F*, DFT's layers rebuild the face or react, so their saturation is unsure, and a real face may go on reacting."}, {"member": "MoH2Cp2", "note": "No temperature can be given in rev-vdW-DF2, r²SCAN+rVV10 and RPBE. With shared crowding, 773 K. Any metal from the precursor by itself grows at this compound face's rates, though it would soon cover the face, so such growth may be false. The precursor's carbon has no sink in the model's main runs, so any that stays shuts the face, and limits the growth by assumption. A lack of deposition by the precursor alone, or a window's upper end, is therefore no sign that it's stable. In the other limit, if its carbon can also become graphite with no barrier, which may be too easy, the precursor alone first goes on depositing at 500 °C in rev-vdW-DF2. Only bare C atoms and chains become graphite, so any other fragments can jam the face, and delay that by over 100 K.", "optB88-vdW": 873.0}, {"member": "MoI4", "note": "Any metal from the precursor by itself grows at this compound face's rates, though it would soon cover the face, so such growth may be false. MoI3 leaves as fast as its vapour pressure in the model allows at 425 to 450 °C in r²SCAN+rVV10. That rate is an upper bound, and the pressure can be several powers of ten off, so any etching, onset or end of growth there is unsure. In rev-vdW-DF2 MoI4's dose is over 10,000 times its vapour pressure at 50 to 75 °C, so it would probably just condense there. The model doesn't let it, so any growth there may be false.", "rev-vdW-DF2": 423.0, "r²SCAN+rVV10": 498.0, "optB88-vdW": 448.0, "RPBE": 398.0}, {"member": "MoO2Br2", "note": "None up to 923 K in rev-vdW-DF2, r²SCAN+rVV10, optB88-vdW and RPBE. SiO leaves as fast as its vapour pressure in the model allows at 550 °C in rev-vdW-DF2; 425 °C in RPBE. That rate is an upper bound, and the pressure can be several powers of ten off, so any etching, onset or end of growth there is unsure. Near or below the simulated amounts of O*, DFT's layers rebuild the face or react, so their saturation is unsure, and a real face may go on reacting."}, {"member": "MoO2Cl2", "note": "None up to 923 K in rev-vdW-DF2, r²SCAN+rVV10, optB88-vdW and RPBE. SiO leaves as fast as its vapour pressure in the model allows at 550 °C in rev-vdW-DF2; 425 °C in RPBE. That rate is an upper bound, and the pressure can be several powers of ten off, so any etching, onset or end of growth there is unsure. Near or below the simulated amounts of O*, DFT's layers rebuild the face or react, so their saturation is unsure, and a real face may go on reacting."}, {"member": "MoOCl4", "note": "None up to 923 K in rev-vdW-DF2, r²SCAN+rVV10, optB88-vdW and RPBE. Near or below the simulated amounts of O*, DFT's layers rebuild the face or react, so their saturation is unsure, and a real face may go on reacting."}], "agreement": {"margin": 25.0, "all methods but RPBE": {"on_each_member's_sign": {"agree": 4, "disagree": 0}, "on_each_pair's_order": {"agree": 5, "disagree": 0, "too_close_to_tell": 1}}, "all methods": {"on_each_member's_sign": {"agree": 4, "disagree": 0}, "on_each_pair's_order": {"agree": 5, "disagree": 0, "too_close_to_tell": 1}}, "rev-vdW-DF2 against optB88-vdW": {"on_each_member's_sign": {"agree": 4, "disagree": 0}, "on_each_pair's_order": {"agree": 5, "disagree": 0, "too_close_to_tell": 1}, "mean_difference": -37.5, "mean_absolute_difference_as_percent_of_the_mean_size": 6.9, "mean_absolute_difference_in_changes_between_members_as_percent_of_their_mean_size": 11.4}, "r²SCAN+rVV10 against optB88-vdW": {"on_each_member's_sign": {"agree": 3, "disagree": 0}, "on_each_pair's_order": {"agree": 2, "disagree": 0, "too_close_to_tell": 1}, "mean_difference": 41.7, "mean_absolute_difference_as_percent_of_the_mean_size": 8.5, "mean_absolute_difference_in_changes_between_members_as_percent_of_their_mean_size": 20.0}}}, {"quantity": "the lowest temperature at which one dose of the precursor by itself leaves a C atom a nm² in broken ligands, in K", "methods_and_checks": ["Our own mean-field simulations of thermal ALD on one face of the film, every 25 °C from 50 to 650 °C, with rate constants from plane-wave DFT: rev-vdW-DF2's structures and vibrations, and each functional's single points. Doses are 10 Pa of the precursor for 2 s and 100 Pa of each co-reactant for 10 s. optB88-vdW is close kin to rev-vdW-DF2, and RPBE has no dispersion, which can give a molecule a false barrier to landing. The model has only the film's own surface and buries free carbon only where a quantity says so, so it can miss the decomposition that ends a real window. It assumes that by-products never return, so that an uphill cycle can run, that a dose of Si or B limits itself, and that just one layer of a compound film can react in a cycle, and mixes freely. It also assumes that H and a co-reactant's own species don't crowd the precursor's, though in DFT's layers they do. Many windows rest on that, so a note gives rev-vdW-DF2's value with shared crowding where it differs. Each cycle has its own list of steps, whose choice can change a carbon-bearing precursor's growth hundreds of times, and decide whether there is any. A full layer can jam, since a step's products need their whole size in it, which can give a false lack of growth. Growth can be very sensitive to those sizes: making one residue 7% smaller cut one cycle's a hundredfold, and giving fragments that differ only in H their own sizes, in place of one, moved some onsets by over 200 K, in several functionals alike. Growth counts as the film's where it's near its composition, the precursor doesn't go on depositing with its residues, and no one foreign solid stays favoured, with over one atom a nm² of its foreign elements on the face, through all the doses (in unlimited growth, the precursor's) of the last cycle, or of most of the last ones where they swing. One usually is after some dose, so a real film may be impure. Growth doesn't count as self-limited where a longer dose of the precursor, or of a co-reactant with Al or Zn, was found to raise the deposit steeply, to several layers. All four functionals put every checked deposition from a halide, a carbonyl or RuO4 too far uphill, by about half of its enthalpy's mean size, so a lack of growth, or etching, may be false even where they agree. This model missed our pass mark against published processes (70% of each outcome right, and temperatures within 50 K, better than guessing their median and 75% in order). So did an earlier version, whose cases guided its changes. It ran at its own doses, on flat faces, and is fitted to no case, but wasn't built blind to any. Growth counted, self-limited or not, at any temperature that the paper tried, unless one foreign solid stayed favoured. The figures are rev-vdW-DF2's. Its new cases are too few for a pass. Of 6 processes that grew the metal, it grew it in 3, but all of those are just old cases with one more dose. In 6 that grew an oxide or a nitride, it grew no metal, but nothing else either. For 7 precursors, its temperatures of decomposition were a mean 219 K from the published ones (42% of the absolute temperature; +162 K with its sign), or 120 K (23%; +40 K) if their carbon can become graphite, against 85 K for guessing their median. Many of the published ones are only upper bounds, and one is disputed. On the old cases, which are no test of the changes, it grew the metal in 19 of the 24 that did (RPBE in 4, and rev-vdW-DF2 in 2 if every adsorbate crowds every other), and wrongly in 3 of the 11 that didn't. It was off by 78 K (16%; +58 K) in 18 lowest reported temperatures of growth, against 47 K for guessing, and by 267 K (50%; +255 K) in 8 of decomposition, or 126 K (24%; +37 K) with graphite, against 86 K. Temperatures outside 50 to 650 °C count as those ends, and without graphite 9 of the 15 precursors didn't decompose below 650 °C. Most of the processes that grew the metal burn the ligands of Ru, Rh or Ir, and none confirms the model's growth from a chloride, or of a silicide or an aluminide. The model also missed our pass mark on published processes for Co, Cu, Ni, Pt, W and four nitrides, with no silicide or aluminide among them. They were listed beforehand, but the model was then changed after runs on closely related cycles, and a few weren't calculated. In rev-vdW-DF2 it grew the metal in 13 of 15 that did (7 if every adsorbate crowds every other, and 4 in RPBE), though two of those were only a Cu precursor's own decomposition. The count stayed at 13 until more of nitrogen's steps were added, which made it 14, but that came after these results had been seen, so the gain is no test. It grew the metal in just 2 of 12 more that had been set aside as poorer tests. It grew a conducting nitride in 2 of 10 that did, and only from 450 °C. Of 28 that gave an oxide, another nitride or nothing, it wrongly grew the conductor in 11 (4 with that crowding), and nothing in 14. With O₂ or O₃ as the only co-reactant, all 12 processes of Co, Cu, Ni and W really gave oxides, but it gave the metal in 7. It was off by a mean 122 K (23% of the absolute temperature; +89 K with its sign) in 11 lowest reported temperatures of growth, most of all on the nitrides, against 79 K for guessing their median. In 11 temperatures of decomposition, many only bounds and none on Cu or Ni, it was off by 264 K (51%; +264 K), or 135 K (26%; +84 K) with graphite, against 66 K. Those figures count as 650 °C the 2 that didn't grow below that, and the 7 that didn't decompose (1 with graphite)."], "members": [{"member": "Mo((CH3)3CN)2(N(CH3)2)2", "note": "None up to 923 K in RPBE. Perhaps lower in rev-vdW-DF2. Any metal from the precursor by itself grows at this compound face's rates, though it would soon cover the face, so such growth may be false. The precursor's carbon has no sink in the model's main runs, so any that stays shuts the face, and limits the growth by assumption. A lack of deposition by the precursor alone, or a window's upper end, is therefore no sign that it's stable. In the other limit, if its carbon can also become graphite with no barrier, which may be too easy, the precursor alone first goes on depositing at 250 °C in rev-vdW-DF2. Only bare C atoms and chains become graphite, so any other fragments can jam the face, and delay that by over 100 K. Near or below the simulated amounts of N*, DFT's layers rebuild the face or react, so their saturation is unsure, and a real face may go on reacting.", "rev-vdW-DF2": 323.0, "r²SCAN+rVV10": 348.0, "optB88-vdW": 348.0}, {"member": "Mo(C6H6)2", "note": "None up to 923 K in RPBE. Perhaps lower in rev-vdW-DF2, r²SCAN+rVV10 and optB88-vdW. The precursor's carbon has no sink in the model's main runs, so any that stays shuts the face, and limits the growth by assumption. A lack of deposition by the precursor alone, or a window's upper end, is therefore no sign that it's stable. In the other limit, if its carbon can also become graphite with no barrier, which may be too easy, the precursor alone first goes on depositing at 300 °C in rev-vdW-DF2. Only bare C atoms and chains become graphite, so any other fragments can jam the face, and delay that by over 100 K.", "rev-vdW-DF2": 323.0, "r²SCAN+rVV10": 323.0, "optB88-vdW": 323.0}, {"member": "Mo(CO)6", "note": "None up to 923 K in rev-vdW-DF2, r²SCAN+rVV10, optB88-vdW and RPBE. Any metal from the precursor by itself grows at this compound face's rates, though it would soon cover the face, so such growth may be false. The precursor's carbon has no sink in the model's main runs, so any that stays shuts the face, and limits the growth by assumption. A lack of deposition by the precursor alone, or a window's upper end, is therefore no sign that it's stable. In the other limit, if its carbon can also become graphite with no barrier, which may be too easy, the precursor alone still stops up to 650 °C in rev-vdW-DF2. Other residues, or fragments that don't reach bare C, can still shut the face, so that is no sign of stability either."}, {"member": "Mo(N(CH3)2)4", "note": "None up to 923 K in RPBE. Perhaps lower in rev-vdW-DF2, r²SCAN+rVV10 and optB88-vdW. Any metal from the precursor by itself grows at this compound face's rates, though it would soon cover the face, so such growth may be false. The precursor's carbon has no sink in the model's main runs, so any that stays shuts the face, and limits the growth by assumption. A lack of deposition by the precursor alone, or a window's upper end, is therefore no sign that it's stable. In the other limit, if its carbon can also become graphite with no barrier, which may be too easy, the precursor alone first goes on depositing at 100 °C in rev-vdW-DF2. Only bare C atoms and chains become graphite, so any other fragments can jam the face, and delay that by over 100 K.", "rev-vdW-DF2": 323.0, "r²SCAN+rVV10": 323.0, "optB88-vdW": 323.0}, {"member": "MoH2Cp2", "note": "Perhaps lower in rev-vdW-DF2, r²SCAN+rVV10 and optB88-vdW. Any metal from the precursor by itself grows at this compound face's rates, though it would soon cover the face, so such growth may be false. The precursor's carbon has no sink in the model's main runs, so any that stays shuts the face, and limits the growth by assumption. A lack of deposition by the precursor alone, or a window's upper end, is therefore no sign that it's stable. In the other limit, if its carbon can also become graphite with no barrier, which may be too easy, the precursor alone first goes on depositing at 500 °C in rev-vdW-DF2. Only bare C atoms and chains become graphite, so any other fragments can jam the face, and delay that by over 100 K.", "rev-vdW-DF2": 323.0, "r²SCAN+rVV10": 323.0, "optB88-vdW": 323.0, "RPBE": 923.0}], "agreement": {"margin": 25.0, "all methods but RPBE": {"on_each_member's_sign": {"agree": 4, "disagree": 0}, "on_each_pair's_order": {"agree": 0, "disagree": 0, "too_close_to_tell": 6}}, "all methods": {"on_each_member's_sign": {"agree": 4, "disagree": 0}, "on_each_pair's_order": {"agree": 0, "disagree": 0, "too_close_to_tell": 6}}, "r²SCAN+rVV10 against rev-vdW-DF2": {"on_each_member's_sign": {"agree": 4, "disagree": 0}, "on_each_pair's_order": {"agree": 0, "disagree": 0, "too_close_to_tell": 6}, "mean_difference": 6.25, "mean_absolute_difference_as_percent_of_the_mean_size": 1.9, "mean_absolute_difference_in_changes_between_members_as_percent_of_their_mean_size": null}, "optB88-vdW against rev-vdW-DF2": {"on_each_member's_sign": {"agree": 4, "disagree": 0}, "on_each_pair's_order": {"agree": 0, "disagree": 0, "too_close_to_tell": 6}, "mean_difference": 6.25, "mean_absolute_difference_as_percent_of_the_mean_size": 1.9, "mean_absolute_difference_in_changes_between_members_as_percent_of_their_mean_size": null}}}, {"quantity": "the lowest temperature at which the precursor by itself goes on depositing if its carbon can also become graphite with no barrier, in K", "methods_and_checks": ["Our own mean-field simulations of thermal ALD on one face of the film, every 25 °C from 50 to 650 °C, with rate constants from plane-wave DFT: rev-vdW-DF2's structures and vibrations, and each functional's single points. Doses are 10 Pa of the precursor for 2 s and 100 Pa of each co-reactant for 10 s. optB88-vdW is close kin to rev-vdW-DF2, and RPBE has no dispersion, which can give a molecule a false barrier to landing. The model has only the film's own surface and buries free carbon only where a quantity says so, so it can miss the decomposition that ends a real window. It assumes that by-products never return, so that an uphill cycle can run, that a dose of Si or B limits itself, and that just one layer of a compound film can react in a cycle, and mixes freely. It also assumes that H and a co-reactant's own species don't crowd the precursor's, though in DFT's layers they do. Many windows rest on that, so a note gives rev-vdW-DF2's value with shared crowding where it differs. Each cycle has its own list of steps, whose choice can change a carbon-bearing precursor's growth hundreds of times, and decide whether there is any. A full layer can jam, since a step's products need their whole size in it, which can give a false lack of growth. Growth can be very sensitive to those sizes: making one residue 7% smaller cut one cycle's a hundredfold, and giving fragments that differ only in H their own sizes, in place of one, moved some onsets by over 200 K, in several functionals alike. Growth counts as the film's where it's near its composition, the precursor doesn't go on depositing with its residues, and no one foreign solid stays favoured, with over one atom a nm² of its foreign elements on the face, through all the doses (in unlimited growth, the precursor's) of the last cycle, or of most of the last ones where they swing. One usually is after some dose, so a real film may be impure. Growth doesn't count as self-limited where a longer dose of the precursor, or of a co-reactant with Al or Zn, was found to raise the deposit steeply, to several layers. All four functionals put every checked deposition from a halide, a carbonyl or RuO4 too far uphill, by about half of its enthalpy's mean size, so a lack of growth, or etching, may be false even where they agree. This model missed our pass mark against published processes (70% of each outcome right, and temperatures within 50 K, better than guessing their median and 75% in order). So did an earlier version, whose cases guided its changes. It ran at its own doses, on flat faces, and is fitted to no case, but wasn't built blind to any. Growth counted, self-limited or not, at any temperature that the paper tried, unless one foreign solid stayed favoured. The figures are rev-vdW-DF2's. Its new cases are too few for a pass. Of 6 processes that grew the metal, it grew it in 3, but all of those are just old cases with one more dose. In 6 that grew an oxide or a nitride, it grew no metal, but nothing else either. For 7 precursors, its temperatures of decomposition were a mean 219 K from the published ones (42% of the absolute temperature; +162 K with its sign), or 120 K (23%; +40 K) if their carbon can become graphite, against 85 K for guessing their median. Many of the published ones are only upper bounds, and one is disputed. On the old cases, which are no test of the changes, it grew the metal in 19 of the 24 that did (RPBE in 4, and rev-vdW-DF2 in 2 if every adsorbate crowds every other), and wrongly in 3 of the 11 that didn't. It was off by 78 K (16%; +58 K) in 18 lowest reported temperatures of growth, against 47 K for guessing, and by 267 K (50%; +255 K) in 8 of decomposition, or 126 K (24%; +37 K) with graphite, against 86 K. Temperatures outside 50 to 650 °C count as those ends, and without graphite 9 of the 15 precursors didn't decompose below 650 °C. Most of the processes that grew the metal burn the ligands of Ru, Rh or Ir, and none confirms the model's growth from a chloride, or of a silicide or an aluminide. The model also missed our pass mark on published processes for Co, Cu, Ni, Pt, W and four nitrides, with no silicide or aluminide among them. They were listed beforehand, but the model was then changed after runs on closely related cycles, and a few weren't calculated. In rev-vdW-DF2 it grew the metal in 13 of 15 that did (7 if every adsorbate crowds every other, and 4 in RPBE), though two of those were only a Cu precursor's own decomposition. The count stayed at 13 until more of nitrogen's steps were added, which made it 14, but that came after these results had been seen, so the gain is no test. It grew the metal in just 2 of 12 more that had been set aside as poorer tests. It grew a conducting nitride in 2 of 10 that did, and only from 450 °C. Of 28 that gave an oxide, another nitride or nothing, it wrongly grew the conductor in 11 (4 with that crowding), and nothing in 14. With O₂ or O₃ as the only co-reactant, all 12 processes of Co, Cu, Ni and W really gave oxides, but it gave the metal in 7. It was off by a mean 122 K (23% of the absolute temperature; +89 K with its sign) in 11 lowest reported temperatures of growth, most of all on the nitrides, against 79 K for guessing their median. In 11 temperatures of decomposition, many only bounds and none on Cu or Ni, it was off by 264 K (51%; +264 K), or 135 K (26%; +84 K) with graphite, against 66 K. Those figures count as 650 °C the 2 that didn't grow below that, and the 7 that didn't decompose (1 with graphite)."], "members": [{"member": "Mo((CH3)3CN)2(N(CH3)2)2", "note": "No temperature can be given in RPBE. Any metal from the precursor by itself grows at this compound face's rates, though it would soon cover the face, so such growth may be false. The precursor's carbon has no sink in the model's main runs, so any that stays shuts the face, and limits the growth by assumption. A lack of deposition by the precursor alone, or a window's upper end, is therefore no sign that it's stable. In the other limit, if its carbon can also become graphite with no barrier, which may be too easy, the precursor alone first goes on depositing at 250 °C in rev-vdW-DF2. Only bare C atoms and chains become graphite, so any other fragments can jam the face, and delay that by over 100 K. Near or below the simulated amounts of N*, DFT's layers rebuild the face or react, so their saturation is unsure, and a real face may go on reacting.", "rev-vdW-DF2": 523.0, "r²SCAN+rVV10": 623.0, "optB88-vdW": 573.0}, {"member": "Mo(C6H6)2", "note": "No temperature can be given in RPBE. The precursor's carbon has no sink in the model's main runs, so any that stays shuts the face, and limits the growth by assumption. A lack of deposition by the precursor alone, or a window's upper end, is therefore no sign that it's stable. In the other limit, if its carbon can also become graphite with no barrier, which may be too easy, the precursor alone first goes on depositing at 300 °C in rev-vdW-DF2. Only bare C atoms and chains become graphite, so any other fragments can jam the face, and delay that by over 100 K.", "rev-vdW-DF2": 573.0, "r²SCAN+rVV10": 598.0, "optB88-vdW": 598.0}, {"member": "Mo(CO)6", "note": "No temperature can be given in rev-vdW-DF2, r²SCAN+rVV10 and RPBE. Any metal from the precursor by itself grows at this compound face's rates, though it would soon cover the face, so such growth may be false. The precursor's carbon has no sink in the model's main runs, so any that stays shuts the face, and limits the growth by assumption. A lack of deposition by the precursor alone, or a window's upper end, is therefore no sign that it's stable. In the other limit, if its carbon can also become graphite with no barrier, which may be too easy, the precursor alone still stops up to 650 °C in rev-vdW-DF2. Other residues, or fragments that don't reach bare C, can still shut the face, so that is no sign of stability either.", "optB88-vdW": 873.0}, {"member": "Mo(N(CH3)2)4", "note": "No temperature can be given in RPBE. With shared crowding, 423 K. Any metal from the precursor by itself grows at this compound face's rates, though it would soon cover the face, so such growth may be false. The precursor's carbon has no sink in the model's main runs, so any that stays shuts the face, and limits the growth by assumption. A lack of deposition by the precursor alone, or a window's upper end, is therefore no sign that it's stable. In the other limit, if its carbon can also become graphite with no barrier, which may be too easy, the precursor alone first goes on depositing at 100 °C in rev-vdW-DF2. Only bare C atoms and chains become graphite, so any other fragments can jam the face, and delay that by over 100 K.", "rev-vdW-DF2": 373.0, "r²SCAN+rVV10": 448.0, "optB88-vdW": 373.0}, {"member": "MoH2Cp2", "note": "Any metal from the precursor by itself grows at this compound face's rates, though it would soon cover the face, so such growth may be false. The precursor's carbon has no sink in the model's main runs, so any that stays shuts the face, and limits the growth by assumption. A lack of deposition by the precursor alone, or a window's upper end, is therefore no sign that it's stable. In the other limit, if its carbon can also become graphite with no barrier, which may be too easy, the precursor alone first goes on depositing at 500 °C in rev-vdW-DF2. Only bare C atoms and chains become graphite, so any other fragments can jam the face, and delay that by over 100 K.", "rev-vdW-DF2": 773.0, "r²SCAN+rVV10": 848.0, "optB88-vdW": 748.0, "RPBE": 923.0}], "agreement": {"margin": 25.0, "all methods but RPBE": {"on_each_member's_sign": {"agree": 4, "disagree": 0}, "on_each_pair's_order": {"agree": 5, "disagree": 0, "too_close_to_tell": 1}}, "all methods": {"on_each_member's_sign": {"agree": 4, "disagree": 0}, "on_each_pair's_order": {"agree": 5, "disagree": 0, "too_close_to_tell": 1}}, "rev-vdW-DF2 against optB88-vdW": {"on_each_member's_sign": {"agree": 4, "disagree": 0}, "on_each_pair's_order": {"agree": 5, "disagree": 0, "too_close_to_tell": 1}, "mean_difference": -12.5, "mean_absolute_difference_as_percent_of_the_mean_size": 4.4, "mean_absolute_difference_in_changes_between_members_as_percent_of_their_mean_size": 21.7}, "r²SCAN+rVV10 against optB88-vdW": {"on_each_member's_sign": {"agree": 4, "disagree": 0}, "on_each_pair's_order": {"agree": 5, "disagree": 0, "too_close_to_tell": 1}, "mean_difference": 56.2, "mean_absolute_difference_as_percent_of_the_mean_size": 9.8, "mean_absolute_difference_in_changes_between_members_as_percent_of_their_mean_size": 28.3}}}, {"quantity": "the width of the film's window of self-limited growth up to 400 °C, in K (25 for each temperature in it)", "methods_and_checks": ["Our own mean-field simulations of thermal ALD on one face of the film, every 25 °C from 50 to 650 °C, with rate constants from plane-wave DFT: rev-vdW-DF2's structures and vibrations, and each functional's single points. Doses are 10 Pa of the precursor for 2 s and 100 Pa of each co-reactant for 10 s. optB88-vdW is close kin to rev-vdW-DF2, and RPBE has no dispersion, which can give a molecule a false barrier to landing. The model has only the film's own surface and buries free carbon only where a quantity says so, so it can miss the decomposition that ends a real window. It assumes that by-products never return, so that an uphill cycle can run, that a dose of Si or B limits itself, and that just one layer of a compound film can react in a cycle, and mixes freely. It also assumes that H and a co-reactant's own species don't crowd the precursor's, though in DFT's layers they do. Many windows rest on that, so a note gives rev-vdW-DF2's value with shared crowding where it differs. Each cycle has its own list of steps, whose choice can change a carbon-bearing precursor's growth hundreds of times, and decide whether there is any. A full layer can jam, since a step's products need their whole size in it, which can give a false lack of growth. Growth can be very sensitive to those sizes: making one residue 7% smaller cut one cycle's a hundredfold, and giving fragments that differ only in H their own sizes, in place of one, moved some onsets by over 200 K, in several functionals alike. Growth counts as the film's where it's near its composition, the precursor doesn't go on depositing with its residues, and no one foreign solid stays favoured, with over one atom a nm² of its foreign elements on the face, through all the doses (in unlimited growth, the precursor's) of the last cycle, or of most of the last ones where they swing. One usually is after some dose, so a real film may be impure. Growth doesn't count as self-limited where a longer dose of the precursor, or of a co-reactant with Al or Zn, was found to raise the deposit steeply, to several layers. All four functionals put every checked deposition from a halide, a carbonyl or RuO4 too far uphill, by about half of its enthalpy's mean size, so a lack of growth, or etching, may be false even where they agree. This model missed our pass mark against published processes (70% of each outcome right, and temperatures within 50 K, better than guessing their median and 75% in order). So did an earlier version, whose cases guided its changes. It ran at its own doses, on flat faces, and is fitted to no case, but wasn't built blind to any. Growth counted, self-limited or not, at any temperature that the paper tried, unless one foreign solid stayed favoured. The figures are rev-vdW-DF2's. Its new cases are too few for a pass. Of 6 processes that grew the metal, it grew it in 3, but all of those are just old cases with one more dose. In 6 that grew an oxide or a nitride, it grew no metal, but nothing else either. For 7 precursors, its temperatures of decomposition were a mean 219 K from the published ones (42% of the absolute temperature; +162 K with its sign), or 120 K (23%; +40 K) if their carbon can become graphite, against 85 K for guessing their median. Many of the published ones are only upper bounds, and one is disputed. On the old cases, which are no test of the changes, it grew the metal in 19 of the 24 that did (RPBE in 4, and rev-vdW-DF2 in 2 if every adsorbate crowds every other), and wrongly in 3 of the 11 that didn't. It was off by 78 K (16%; +58 K) in 18 lowest reported temperatures of growth, against 47 K for guessing, and by 267 K (50%; +255 K) in 8 of decomposition, or 126 K (24%; +37 K) with graphite, against 86 K. Temperatures outside 50 to 650 °C count as those ends, and without graphite 9 of the 15 precursors didn't decompose below 650 °C. Most of the processes that grew the metal burn the ligands of Ru, Rh or Ir, and none confirms the model's growth from a chloride, or of a silicide or an aluminide. The model also missed our pass mark on published processes for Co, Cu, Ni, Pt, W and four nitrides, with no silicide or aluminide among them. They were listed beforehand, but the model was then changed after runs on closely related cycles, and a few weren't calculated. In rev-vdW-DF2 it grew the metal in 13 of 15 that did (7 if every adsorbate crowds every other, and 4 in RPBE), though two of those were only a Cu precursor's own decomposition. The count stayed at 13 until more of nitrogen's steps were added, which made it 14, but that came after these results had been seen, so the gain is no test. It grew the metal in just 2 of 12 more that had been set aside as poorer tests. It grew a conducting nitride in 2 of 10 that did, and only from 450 °C. Of 28 that gave an oxide, another nitride or nothing, it wrongly grew the conductor in 11 (4 with that crowding), and nothing in 14. With O₂ or O₃ as the only co-reactant, all 12 processes of Co, Cu, Ni and W really gave oxides, but it gave the metal in 7. It was off by a mean 122 K (23% of the absolute temperature; +89 K with its sign) in 11 lowest reported temperatures of growth, most of all on the nitrides, against 79 K for guessing their median. In 11 temperatures of decomposition, many only bounds and none on Cu or Ni, it was off by 264 K (51%; +264 K), or 135 K (26%; +84 K) with graphite, against 66 K. Those figures count as 650 °C the 2 that didn't grow below that, and the 7 that didn't decompose (1 with graphite)."], "members": [{"member": "Mo((CH3)3CN)2(N(CH3)2)2", "note": "Any metal from the precursor by itself grows at this compound face's rates, though it would soon cover the face, so such growth may be false. The precursor's carbon has no sink in the model's main runs, so any that stays shuts the face, and limits the growth by assumption. A lack of deposition by the precursor alone, or a window's upper end, is therefore no sign that it's stable. In the other limit, if its carbon can also become graphite with no barrier, which may be too easy, the precursor alone first goes on depositing at 250 °C in rev-vdW-DF2. Only bare C atoms and chains become graphite, so any other fragments can jam the face, and delay that by over 100 K. Near or below the simulated amounts of N*, DFT's layers rebuild the face or react, so their saturation is unsure, and a real face may go on reacting.", "rev-vdW-DF2": 0.0, "r²SCAN+rVV10": 0.0, "optB88-vdW": 0.0, "RPBE": 0.0}, {"member": "Mo(C6H6)2", "note": "The precursor's carbon has no sink in the model's main runs, so any that stays shuts the face, and limits the growth by assumption. A lack of deposition by the precursor alone, or a window's upper end, is therefore no sign that it's stable. In the other limit, if its carbon can also become graphite with no barrier, which may be too easy, the precursor alone first goes on depositing at 300 °C in rev-vdW-DF2. Only bare C atoms and chains become graphite, so any other fragments can jam the face, and delay that by over 100 K. ", "rev-vdW-DF2": 0.0, "r²SCAN+rVV10": 0.0, "optB88-vdW": 0.0, "RPBE": 0.0}, {"member": "Mo(CO)6", "note": "Any metal from the precursor by itself grows at this compound face's rates, though it would soon cover the face, so such growth may be false. The precursor's carbon has no sink in the model's main runs, so any that stays shuts the face, and limits the growth by assumption. A lack of deposition by the precursor alone, or a window's upper end, is therefore no sign that it's stable. In the other limit, if its carbon can also become graphite with no barrier, which may be too easy, the precursor alone still stops up to 650 °C in rev-vdW-DF2. Other residues, or fragments that don't reach bare C, can still shut the face, so that is no sign of stability either.", "rev-vdW-DF2": 0.0, "r²SCAN+rVV10": 0.0, "optB88-vdW": 0.0, "RPBE": 0.0}, {"member": "Mo(N(CH3)2)4", "note": "Any metal from the precursor by itself grows at this compound face's rates, though it would soon cover the face, so such growth may be false. The precursor's carbon has no sink in the model's main runs, so any that stays shuts the face, and limits the growth by assumption. A lack of deposition by the precursor alone, or a window's upper end, is therefore no sign that it's stable. In the other limit, if its carbon can also become graphite with no barrier, which may be too easy, the precursor alone first goes on depositing at 100 °C in rev-vdW-DF2. Only bare C atoms and chains become graphite, so any other fragments can jam the face, and delay that by over 100 K.", "rev-vdW-DF2": 0.0, "r²SCAN+rVV10": 0.0, "optB88-vdW": 0.0, "RPBE": 0.0}, {"member": "Mo(PF3)6", "rev-vdW-DF2": 0.0, "r²SCAN+rVV10": 0.0, "optB88-vdW": 0.0, "RPBE": 0.0}, {"member": "MoBr4", "note": "Any metal from the precursor by itself grows at this compound face's rates, though it would soon cover the face, so such growth may be false. MoBr3 leaves as fast as its vapour pressure in the model allows at 400 °C in r²SCAN+rVV10. That rate is an upper bound, and the pressure can be several powers of ten off, so any etching, onset or end of growth there is unsure. In rev-vdW-DF2 at 225 to 400 °C a dose converts or removes nearly all of the main solid in the one layer within reach, so with a deeper reach it might go on.", "rev-vdW-DF2": 0.0, "r²SCAN+rVV10": 0.0, "optB88-vdW": 0.0, "RPBE": 0.0}, {"member": "MoCl4", "note": "In rev-vdW-DF2 at 175 to 400 °C a dose converts or removes nearly all of the main solid in the one layer within reach, so with a deeper reach it might go on.", "rev-vdW-DF2": 0.0, "r²SCAN+rVV10": 0.0, "optB88-vdW": 0.0, "RPBE": 0.0}, {"member": "MoCl5", "note": "MoCl4 leaves as fast as its vapour pressure in the model allows at 75 °C in optB88-vdW. That rate is an upper bound, and the pressure can be several powers of ten off, so any etching, onset or end of growth there is unsure. In rev-vdW-DF2 at 50 to 400 °C a dose converts or removes nearly all of the main solid in the one layer within reach, so with a deeper reach it might go on.", "rev-vdW-DF2": 0.0, "r²SCAN+rVV10": 0.0, "optB88-vdW": 0.0, "RPBE": 0.0}, {"member": "MoF5", "note": "MoF4 leaves as fast as its vapour pressure in the model allows at 100 °C in rev-vdW-DF2; 200 to 250 °C in r²SCAN+rVV10; 150 to 200 °C in optB88-vdW. That rate is an upper bound, and the pressure can be several powers of ten off, so any etching, onset or end of growth there is unsure. In rev-vdW-DF2 at 175 to 400 °C a dose converts or removes nearly all of the main solid in the one layer within reach, so with a deeper reach it might go on. Near or below the simulated amounts of F*, DFT's layers rebuild the face or react, so their saturation is unsure, and a real face may go on reacting.", "rev-vdW-DF2": 0.0, "r²SCAN+rVV10": 0.0, "optB88-vdW": 0.0, "RPBE": 0.0}, {"member": "MoF6", "note": "MoF4 leaves as fast as its vapour pressure in the model allows at 225 °C in r²SCAN+rVV10. That rate is an upper bound, and the pressure can be several powers of ten off, so any etching, onset or end of growth there is unsure. In rev-vdW-DF2 at 175 to 400 °C a dose converts or removes nearly all of the main solid in the one layer within reach, so with a deeper reach it might go on. Near or below the simulated amounts of F*, DFT's layers rebuild the face or react, so their saturation is unsure, and a real face may go on reacting.", "rev-vdW-DF2": 0.0, "r²SCAN+rVV10": 0.0, "optB88-vdW": 0.0, "RPBE": 0.0}, {"member": "MoH2Cp2", "note": "Any metal from the precursor by itself grows at this compound face's rates, though it would soon cover the face, so such growth may be false. The precursor's carbon has no sink in the model's main runs, so any that stays shuts the face, and limits the growth by assumption. A lack of deposition by the precursor alone, or a window's upper end, is therefore no sign that it's stable. In the other limit, if its carbon can also become graphite with no barrier, which may be too easy, the precursor alone first goes on depositing at 500 °C in rev-vdW-DF2. Only bare C atoms and chains become graphite, so any other fragments can jam the face, and delay that by over 100 K.", "rev-vdW-DF2": 0.0, "r²SCAN+rVV10": 0.0, "optB88-vdW": 0.0, "RPBE": 0.0}, {"member": "MoI4", "note": "Any metal from the precursor by itself grows at this compound face's rates, though it would soon cover the face, so such growth may be false. MoI3 leaves as fast as its vapour pressure in the model allows at 425 to 450 °C in r²SCAN+rVV10. That rate is an upper bound, and the pressure can be several powers of ten off, so any etching, onset or end of growth there is unsure. In rev-vdW-DF2 MoI4's dose is over 10,000 times its vapour pressure at 50 to 75 °C, so it would probably just condense there. The model doesn't let it, so any growth there may be false. In rev-vdW-DF2 at 150 to 275 °C a dose converts or removes nearly all of the main solid in the one layer within reach, so with a deeper reach it might go on.", "rev-vdW-DF2": 0.0, "r²SCAN+rVV10": 0.0, "optB88-vdW": 0.0, "RPBE": 0.0}, {"member": "MoO2Br2", "note": "SiO leaves as fast as its vapour pressure in the model allows at 550 to 650 °C in rev-vdW-DF2; 550 to 650 °C in optB88-vdW; 425 to 550 °C in RPBE. That rate is an upper bound, and the pressure can be several powers of ten off, so any etching, onset or end of growth there is unsure. Near or below the simulated amounts of O*, DFT's layers rebuild the face or react, so their saturation is unsure, and a real face may go on reacting.", "rev-vdW-DF2": 0.0, "r²SCAN+rVV10": 0.0, "optB88-vdW": 0.0, "RPBE": 0.0}, {"member": "MoO2Cl2", "note": "SiO leaves as fast as its vapour pressure in the model allows at 550 to 650 °C in rev-vdW-DF2; 550 to 650 °C in optB88-vdW; 425 to 550 °C in RPBE. That rate is an upper bound, and the pressure can be several powers of ten off, so any etching, onset or end of growth there is unsure. Near or below the simulated amounts of O*, DFT's layers rebuild the face or react, so their saturation is unsure, and a real face may go on reacting.", "rev-vdW-DF2": 0.0, "r²SCAN+rVV10": 0.0, "optB88-vdW": 0.0, "RPBE": 0.0}, {"member": "MoOCl4", "note": "MoCl4 or MoOCl3 or SiO leaves as fast as its vapour pressure in the model allows at 550 to 650 °C in rev-vdW-DF2; 50 and 550 to 650 °C in optB88-vdW; 425 to 500 °C in RPBE. That rate is an upper bound, and the pressure can be several powers of ten off, so any etching, onset or end of growth there is unsure. At 400 °C in optB88-vdW; 150 to 200 °C in RPBE the cycles don't settle, but swing, and their mean is given. Such swings need the model's uniform layer, and may not be real. Up to 400 °C the film is etched as MoOCl3 in only some functionals (125 to 400 °C in RPBE), so that may be their error. In rev-vdW-DF2 at 50 to 400 °C a dose converts or removes nearly all of the main solid in the one layer within reach, so with a deeper reach it might go on. Near or below the simulated amounts of O*, DFT's layers rebuild the face or react, so their saturation is unsure, and a real face may go on reacting.", "rev-vdW-DF2": 0.0, "r²SCAN+rVV10": 0.0, "optB88-vdW": 0.0, "RPBE": 0.0}], "agreement": {"margin": 25.0, "all methods but RPBE": {"on_each_member's_sign": {"agree": 0, "disagree": 0, "too_close_to_tell": 15}, "on_each_pair's_order": {"agree": 0, "disagree": 0, "too_close_to_tell": 105}}, "all methods": {"on_each_member's_sign": {"agree": 0, "disagree": 0, "too_close_to_tell": 15}, "on_each_pair's_order": {"agree": 0, "disagree": 0, "too_close_to_tell": 105}}, "r²SCAN+rVV10 against rev-vdW-DF2": {"on_each_member's_sign": {"agree": 0, "disagree": 0, "too_close_to_tell": 15}, "on_each_pair's_order": {"agree": 0, "disagree": 0, "too_close_to_tell": 105}, "mean_difference": 0.0, "mean_absolute_difference_as_percent_of_the_mean_size": null, "mean_absolute_difference_in_changes_between_members_as_percent_of_their_mean_size": null}, "optB88-vdW against rev-vdW-DF2": {"on_each_member's_sign": {"agree": 0, "disagree": 0, "too_close_to_tell": 15}, "on_each_pair's_order": {"agree": 0, "disagree": 0, "too_close_to_tell": 105}, "mean_difference": 0.0, "mean_absolute_difference_as_percent_of_the_mean_size": null, "mean_absolute_difference_in_changes_between_members_as_percent_of_their_mean_size": null}, "RPBE against rev-vdW-DF2": {"on_each_member's_sign": {"agree": 0, "disagree": 0, "too_close_to_tell": 15}, "on_each_pair's_order": {"agree": 0, "disagree": 0, "too_close_to_tell": 105}, "mean_difference": 0.0, "mean_absolute_difference_as_percent_of_the_mean_size": null, "mean_absolute_difference_in_changes_between_members_as_percent_of_their_mean_size": null}}}]}